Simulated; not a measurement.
{"material": "P6₃/mmc Zr(0001) on Pnma LaGaO₃(110)", "family": "metals on semiconductors and insulators", "design": {"substrate": "LaGaO3", "film": "Zr", "fit": 1}, "method": "One abrupt interface between two stoichiometric slabs in vacuum, at 0 K, with the film strained to the substrate. Indices are on the axes of each space group's standard setting. Each crystal was relaxed beforehand in r²SCAN+rVV10 in VASP. The learned potential PET-MAD ranked its faces and endings, and with D3 chose the arrangement, and but for magnetic metals and some other magnets set the film's thinning and inner displacements and each slab's far face, which DFT holds as they are. r²SCAN+rVV10 in our DFT code (PAW, 480 eV, dipole correction) relaxed up to 6 Å on each side of the interface, and the same atoms of each slab alone, for up to three pairs of endings. The values are those of the pair with the highest work of separation less the cost of its two cuts, which is the potential's less what the bare slabs gain in DFT. Band edges are those of the unstrained bulk crystals in HSE06, plus any spin–orbit shift from r²SCAN in VASP, lined up by the atoms' potentials in each slab's middle, and followed to the interface along any field there.", "check_against_measurements": {"summary": "The barriers were compared with published measurements on 249 pairs, whatever face was measured and with a pair's two barriers related by its measured gap, and were 0.45 eV off for electrons and 0.53 for holes (root mean square), with the largest misses on wide gaps. Their differences between two substrates under one metal beat predicting none, though for electrons only narrowly without the gaps of over 5 eV, but those between two metals on one substrate didn't: they were 0.44 eV off against 0.38, though 70% of those measured at 0.2 eV or more had the right sign. The works were compared with those of 62 pairs, mostly from liquid drops on ceramics or glass and then raised by 28% (the median by which the solid metals' calculated surface energies exceed their liquids' measured surface tensions), and were 0.76 J/m² too high on average, most of all on nitrides, SiC and diamond, and their differences were worse than predicting none (1.04 against 0.54 J/m²). The dipole is unchecked. Where two metals' barriers were calculated to differ by 0.65 eV or more, the measured difference was typically a third of that, so a ranking of metals is the calculation's, and may not hold in real contacts. The 25 electron barriers that were calculated at 0.6 eV or less, with 1.5 eV or more for holes, were 0.5 eV too low on average. About a fifth of the library was added after this comparison: most of its magnets, ordered alloys and semimetals, every crystal of over 24 atoms, and those with Pr, Nd or a noble gas. Eleven electron barriers with those metals, seven of them Cr's, were then 0.77 eV off, or 0.43 without Cr on BN, which was 2.2 eV too low. Three more were stopped unfinished.", "properties": {"electron barrier": {"bar": "missed, with an error in a change of substrate of 0.63 eV, against a bar of 0.40 and 1.31 for predicting no change", "least_change_taken_as_resolved": "0.65 eV"}, "hole barrier": {"bar": "missed, with an error in a change of substrate of 0.80 eV, against a bar of 0.40 and 1.71 for predicting no change", "least_change_taken_as_resolved": "0.8 eV"}}, "failed": {"a barrier's change between two metals on one substrate": "an error of 0.44 eV, against a bar of 0.40 and 0.38 for predicting no change", "work of separation": "an error in a change of 1.04 J/m², against a bar of 0.45 and 0.54 for predicting no change"}}, "known_limit": "Against measurements of liquid metals on crystals with a gap, this method's works of separation did worse than predicting no change. They are those of ideal, clean faces, and can be many times the measured ones, above all on diamond, SiC and nitrides.", "warnings": ["Nothing tests how far the two crystals would react in time, or whether this interface could be grown. Other faces, endings or oxygen contents can give very different values."], "caution": "Some of these results are doubtful; see the notes after them.", "substrate": {"formula": "LaGaO3", "space_group": "Pnma", "lattice_lengths_A": [5.491, 7.771, 5.51], "face": "(110)", "cells_in_the_ending": 1, "outer_planes_before_relaxing": "LaO₂, O at 0.4 Å, Ga₂ at 1.2 Å, LaO₃ at 2.2 Å (the cut goes through a plane of La₂O₅, and leaves it partly filled, with LaO₂)", "on_the_relaxed_bare_face": "each element's outermost atom lies at a depth of 0.0 Å for O, 0.3 Å for La and 1.5 Å for Ga", "hse06_gap_eV": 5.5, "r2scan_rvv10_gap_without_spin_orbit_coupling_eV": 4.46, "spin_orbit_coupling_included": true, "bare_ionisation_energy_eV": 6.97, "bare_electron_affinity_eV": 1.46}, "film": {"formula": "Zr", "space_group": "P6_3/mmc", "lattice_lengths_A": [3.236, 3.236, 5.14], "face": "(0001)", "cells_in_the_ending": 1, "outer_planes_before_relaxing": "Zr, Zr at 2.6 Å", "note": "The lattice lengths are the unstrained crystal's, and the bare levels the strained film's.", "bare_work_function_eV": 4.43}, "fit": "6 cells of Zr(0001) on 1 of LaGaO₃(110), with [1-100] along [001], in 52.4 Å² and 120 atoms; the film is strained by −1.7% and −2.0% in the plane and +1.2% along its normal", "values": {"electron_barrier_eV": 1.4, "hole_barrier_eV": 4.1, "work_of_separation_J_per_m2": 2.99, "shortest_distance_across_A": 2.06, "interface_dipole_eV": 1.56}, "standard_errors": {}, "definitions": {"electron_barrier_eV": "The substrate's conduction edge less the Fermi level.", "hole_barrier_eV": "The Fermi level less the substrate's valence edge.", "work_of_separation_J_per_m2": "The energy to part the interface into two relaxed slabs, with the film still strained.", "shortest_distance_across_A": "The shortest distance between an atom of the substrate and one of the film.", "interface_dipole_eV": "How far joining raises the film's levels against the substrate's, from where a common vacuum level puts them."}, "search": ["the learned potential PET-MAD, with D3's dispersion, relaxed 48 placings of 3 pairs of endings, and has a work of separation of 3.07 J/m² for this one", "LaGaO₃ ends, before relaxing and in one cell of its face, in LaO₂, O at 0.4 Å, Ga₂ at 1.2 Å, LaO₃ at 2.2 Å (the cut goes through a plane of La₂O₅, and leaves it partly filled, with LaO₂)", "Zr ends, before relaxing and in one cell of its face, in Zr, Zr at 2.6 Å"], "other_endings": ["in the same DFT with LaGaO₃ ending in LaO₂, O at 0.3 Å, Ga₂ at 1.2 Å, LaO₃ at 2.2 Å (the cut goes through a plane of La₂O₅, and leaves it partly filled, with LaO₂), which ranks 0.12 J/m² behind: electron barrier 1.98 eV, hole barrier 3.53 eV, dipole +0.92 eV and work of separation 2.82 J/m², with a bare ionisation energy of 7.04 eV for LaGaO₃ and Zr–O nearest across (its joined cell's furthest atom, of Ga, moved 2.15 Å; less sure, for a rearranged joined cell and the start of a reaction or of mixing)", "in the same DFT with LaGaO₃ ending in LaO, O₂ at 0.3 Å, Ga₂ at 1.4 Å, LaO₃ at 2.4 Å (the cut goes through a plane of LaO₃, and leaves it partly filled, with LaO), which ranks 0.17 J/m² behind: electron barrier 1.53 eV, hole barrier 3.98 eV, dipole +1.33 eV and work of separation 2.84 J/m², with a bare ionisation energy of 7.07 eV for LaGaO₃ and Zr–O nearest across (its joined cell's furthest atom, of O, moved 1.58 Å; less sure, for a rearranged joined cell and the start of a reaction or of mixing)"], "bonding": "shortest distance across 2.06 Å (Zr–O, the film's atom first); contacts within 1.17 times their covalent radii and 0.7 Å of both atoms' shortest: Zr–O 15.3 per nm² at 2.06–2.56 Å, Zr–Ga 3.8 per nm² at 2.80–2.81 Å, Zr–La 1.9 per nm² at 2.95 Å", "structure": {"cell_A": [[5.51, 0.0, 0.0], [0.0, 9.515, 0.0], [0.0, 0.0, 46.08]], "symbols": "La O O O Ga Ga O La O O O O La O Ga Ga O La O O O O La O Ga Ga O La O O O O La O Ga Ga O La O O O O La O Ga Ga O La O O O O La O Ga Ga O La O O O O La O Ga Ga O La O O O O La O Ga Ga O La O O O O La O Ga Ga O O O La Zr Zr Zr Zr Zr Zr Zr Zr Zr Zr Zr Zr Zr Zr Zr Zr Zr Zr Zr Zr Zr Zr Zr Zr Zr Zr Zr Zr Zr Zr", "substrate_atoms": 90, "positions_from_the_learned_potential_A": [[0.13, 6.47, 7.2], [2.51, 6.51, 7.4], [5.4, 8.69, 6.83], [0.97, 4.21, 7.53], [2.57, 4.84, 8.36], [0.01, 0.02, 8.37], [4.36, 5.68, 9.07], [2.81, 7.85, 9.37], [1.17, 1.11, 9.29], [3.15, 3.28, 9.34], [0.39, 7.91, 9.4], [4.01, 0.46, 9.39], [0.05, 3.34, 9.45], [1.58, 5.5, 9.85], [0.0, 6.35, 10.57], [2.76, 1.63, 10.33], [4.0, 7.28, 11.35], [5.51, 0.01, 11.56], [1.5, 2.66, 11.55], [5.15, 4.75, 11.63], [2.41, 0.04, 11.6], [4.24, 2.1, 11.65], [2.75, 4.77, 11.76], [1.21, 7.06, 11.94], [2.76, 7.94, 12.73], [0.0, 3.18, 12.73], [4.28, 8.88, 13.57], [2.78, 1.53, 13.76], [1.23, 4.29, 13.81], [3.14, 6.33, 13.81], [0.38, 1.63, 13.9], [3.99, 3.66, 13.9], [0.03, 6.42, 13.96], [1.52, 8.58, 14.14], [0.0, 0.01, 14.98], [2.76, 4.77, 14.98], [3.99, 0.95, 15.81], [5.48, 3.11, 16.0], [1.52, 5.88, 16.05], [5.13, 7.91, 16.06], [2.37, 3.21, 16.14], [4.28, 5.24, 16.14], [2.73, 8.01, 16.2], [1.23, 0.65, 16.38], [2.76, 1.59, 17.22], [0.0, 6.35, 17.22], [4.28, 2.54, 18.05], [2.78, 4.69, 18.24], [1.23, 7.46, 18.29], [3.14, 9.49, 18.3], [0.38, 4.79, 18.38], [3.99, 6.82, 18.39], [0.03, 0.08, 18.44], [1.52, 2.24, 18.63], [0.0, 3.18, 19.46], [2.76, 7.94, 19.46], [3.99, 4.12, 20.3], [5.48, 6.28, 20.48], [1.52, 9.05, 20.54], [5.13, 1.56, 20.54], [2.37, 6.38, 20.62], [4.28, 8.41, 20.63], [2.73, 1.66, 20.68], [1.23, 3.82, 20.87], [2.73, 4.78, 21.68], [0.01, 0.01, 21.66], [4.14, 5.76, 22.65], [2.78, 7.93, 22.75], [1.31, 1.1, 22.7], [3.12, 3.2, 22.95], [0.35, 7.97, 22.84], [4.1, 0.61, 22.93], [0.03, 3.19, 22.84], [1.4, 5.32, 23.03], [0.01, 6.35, 23.85], [2.72, 1.59, 24.05], [4.22, 7.37, 25.02], [5.47, 0.0, 24.9], [1.28, 2.6, 24.92], [5.13, 4.7, 25.06], [2.36, 9.39, 24.81], [4.05, 1.94, 25.52], [2.74, 4.69, 25.05], [1.5, 6.86, 25.1], [2.65, 8.09, 26.14], [5.48, 3.09, 26.27], [4.81, 8.97, 27.34], [2.53, 3.09, 27.67], [3.29, 5.89, 27.29], [0.09, 6.37, 26.95], [3.5, 7.72, 39.25], [4.43, 6.14, 36.8], [3.51, 7.73, 34.17], [4.17, 6.14, 31.66], [3.38, 7.73, 28.82], [3.5, 1.38, 39.25], [4.43, 9.31, 36.8], [3.51, 1.38, 34.17], [4.54, 9.34, 31.34], [3.68, 1.37, 27.88], [0.75, 9.31, 39.25], [1.67, 7.72, 36.8], [0.75, 9.31, 34.17], [1.71, 7.89, 31.69], [0.85, 9.29, 28.77], [3.5, 4.55, 39.25], [4.43, 2.97, 36.8], [3.51, 4.56, 34.17], [4.47, 2.94, 31.44], [3.44, 4.54, 28.85], [0.75, 2.97, 39.25], [1.67, 1.38, 36.8], [0.75, 2.97, 34.17], [1.82, 1.33, 31.4], [0.8, 2.89, 28.91], [0.75, 6.14, 39.25], [1.67, 4.55, 36.8], [0.75, 6.14, 34.17], [1.68, 4.37, 31.67], [0.62, 6.19, 29.79]], "relaxed_positions_A": [[0.13, 6.47, 7.2], [2.51, 6.51, 7.4], [5.4, 8.69, 6.83], [0.97, 4.21, 7.53], [2.57, 4.84, 8.36], [0.01, 0.02, 8.37], [4.36, 5.68, 9.07], [2.81, 7.85, 9.37], [1.17, 1.11, 9.29], [3.15, 3.28, 9.34], [0.39, 7.91, 9.4], [4.01, 0.46, 9.39], [0.05, 3.34, 9.45], [1.58, 5.5, 9.85], [0.0, 6.35, 10.57], [2.76, 1.63, 10.33], [4.0, 7.28, 11.35], [5.51, 0.01, 11.56], [1.5, 2.66, 11.55], [5.15, 4.75, 11.63], [2.41, 0.04, 11.6], [4.24, 2.1, 11.65], [2.75, 4.77, 11.76], [1.21, 7.06, 11.94], [2.76, 7.94, 12.73], [0.0, 3.18, 12.73], [4.28, 8.88, 13.57], [2.78, 1.53, 13.76], [1.23, 4.29, 13.81], [3.14, 6.33, 13.81], [0.38, 1.63, 13.9], [3.99, 3.66, 13.9], [0.03, 6.42, 13.96], [1.52, 8.58, 14.14], [0.0, 0.01, 14.98], [2.76, 4.77, 14.98], [3.99, 0.95, 15.81], [5.48, 3.11, 16.0], [1.52, 5.88, 16.05], [5.13, 7.91, 16.06], [2.37, 3.21, 16.14], [4.28, 5.24, 16.14], [2.73, 8.01, 16.2], [1.23, 0.65, 16.38], [2.76, 1.59, 17.22], [0.0, 6.35, 17.22], [4.28, 2.54, 18.05], [2.78, 4.69, 18.24], [1.23, 7.46, 18.29], [3.14, 9.49, 18.3], [0.38, 4.79, 18.38], [3.99, 6.82, 18.39], [0.03, 0.08, 18.44], [1.52, 2.24, 18.63], [0.0, 3.18, 19.46], [2.76, 7.94, 19.46], [3.99, 4.12, 20.3], [5.48, 6.28, 20.48], [1.52, 9.05, 20.54], [5.13, 1.56, 20.54], [2.37, 6.38, 20.62], [4.28, 8.41, 20.63], [2.73, 1.66, 20.68], [1.23, 3.82, 20.87], [2.73, 4.77, 21.69], [0.0, 0.0, 21.69], [4.18, 5.75, 22.64], [2.79, 7.9, 22.81], [1.26, 1.1, 22.75], [3.11, 3.16, 22.81], [0.37, 7.96, 22.84], [4.04, 0.52, 22.88], [0.02, 3.22, 22.9], [1.44, 5.33, 23.04], [0.05, 6.36, 23.88], [2.74, 1.59, 24.0], [4.26, 7.44, 25.01], [5.48, 0.06, 24.94], [1.41, 2.67, 24.94], [5.21, 4.77, 25.07], [2.38, 9.45, 24.9], [4.25, 2.16, 25.09], [2.79, 4.65, 25.08], [1.54, 6.89, 25.1], [2.67, 8.1, 26.2], [5.52, 3.03, 26.27], [4.76, 9.0, 27.45], [2.6, 2.98, 27.76], [3.35, 5.75, 27.24], [0.11, 6.39, 26.95], [3.51, 7.61, 39.33], [4.43, 6.02, 36.88], [3.51, 7.61, 34.26], [4.18, 6.02, 31.77], [3.37, 7.69, 28.9], [3.51, 1.26, 39.33], [4.43, 9.19, 36.88], [3.51, 1.27, 34.26], [4.49, 9.23, 31.42], [3.69, 1.31, 28.36], [0.75, 9.19, 39.33], [1.68, 7.61, 36.88], [0.76, 9.2, 34.26], [1.68, 7.78, 31.76], [0.81, 9.21, 28.91], [3.51, 4.44, 39.33], [4.43, 2.85, 36.88], [3.51, 4.44, 34.26], [4.46, 2.79, 31.42], [3.44, 4.53, 28.9], [0.75, 2.85, 39.33], [1.68, 1.26, 36.88], [0.76, 2.85, 34.26], [1.85, 1.24, 31.42], [0.84, 2.87, 28.94], [0.75, 6.02, 39.33], [1.68, 4.43, 36.88], [0.76, 6.02, 34.26], [1.67, 4.26, 31.76], [0.64, 6.09, 29.84]], "largest_force_eV_per_A": 0.076}, "notes_on_the_results": {"warnings": ["LaGaO₃'s bare levels, and so the dipole, are those of its partly filled plane, and may be far from a real surface's. So may the line-up, where the crystals hardly bond.", "The joined cell has rearranged, moving an atom of O in LaGaO₃ by 2.0 Å, and another search could end elsewhere.", "The crystals have begun to react or mix, and the values include that. These atoms have lost at least half of their shortest bonds to their own crystal, and are bonded to the other: 3 O of LaGaO₃ (from Ga to Zr)."]}, "run_times": ["structure search with the learned potential PET-MAD and D3 (120 atoms): 520 s on 16 vCPUs (Intel Xeon).", "r²SCAN+rVV10 potentials and edges of a bulk crystal in our DFT code (20 atoms): 6 s on 16 vCPUs (AMD EPYC).", "HSE06 band edges of a bulk crystal in our DFT code (20 atoms): 12 s on 60 vCPUs (AMD EPYC).", "r²SCAN+rVV10 relaxation of a slab in our DFT code, 8 runs (30 to 120 atoms): 24 to 1,877 s each on 16 vCPUs (AMD EPYC, Intel Xeon).", "r²SCAN+rVV10 single point of a slab in our DFT code, 7 runs (30 to 120 atoms): 20 to 520 s each on 16 vCPUs (AMD EPYC, Intel Xeon)."]}